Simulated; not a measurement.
{"formula": "RaPt2O6", "space_group": "P-31m", "property": "plasma frequency and Fermi velocity", "method": {"name": "r²SCAN", "program": "The DFT code and BoltzTraP2 26.3.1", "known_error": "In our tests on 28 metals, its plasma frequencies missed the measured ones by 13% in the median and were mostly too high, most of all in the magnets Fe and FeSn, at 1.7 and 2.6 times the measured."}, "notes": ["BoltzTraP2 interpolated the bands from 1794 irreducible k-points. The sums over the Fermi surface are at 300 K, without spin–orbit coupling. The plasma frequency is Drude's, unscreened. All electrons are taken to have one mean free path λ, which isn't calculated. Correlations that make electrons heavier are left out.", "These are the figures of the magnetic order that is given, and can change much with that order.", "The remaining notes are on the crystal's structure and ground state.", "Nearly all the compounds of Ra from which the hull is built are copies of like elements' compounds, so a missing competing phase is likelier than usual.", "Without a U, r²SCAN can turn an insulating oxide or halide with moments into a metal.", "The magnetic orders were compared without spin–orbit coupling, which is strong on Pt, and can change which is lowest.", "r²SCAN can give a metal moments that are too large, or that the real one lacks, and can choose the wrong order."], "caution": "Some of these results are doubtful; see the notes after them.", "values": {"plasma_frequency_eV": 0.53, "rms_fermi_velocity_1e5_m_per_s": 1.72, "resistivity_times_mean_free_path_1e-16_ohm_m2": 338, "lowest_plasma_frequency_eV": 0.06, "highest_plasma_frequency_eV": 0.64, "resistivity_times_mean_free_path_along_best_axis_1e-16_ohm_m2": 227, "resistivity_times_mean_free_path_along_worst_axis_1e-16_ohm_m2": null}, "structure": {"cell": {"a": 5.286, "c": 5.905}, "sites": [["Ra", "1a", 0, 0, 0], ["Pt", "2d", "1/3", "2/3", 0.5], ["O", "6k", 0.3798, 0, 0.3158]], "relaxed_in": "r²SCAN", "starting_structure": "a guess, made by putting other elements into another crystal's structure, with its cell estimated from like compounds, by learned potentials and a fit to DFT's volumes"}, "ground_state": {"method": "r²SCAN", "program": "dft", "energy_above_hull_meV_per_atom": 18, "magnetic_order": "antiferromagnetic"}, "notes_on_the_results": {"notes": ["The plasma frequency is 0.64 eV in the ab plane and 0.06 along c, with a root mean square of 0.53. On their own k-mesh, these sums have 0.057 states per eV and atom at the Fermi level.", "The resistivity times λ is 227 × 10⁻¹⁶ Ω m² in the ab plane and 13000 along c, with a harmonic mean of 338. A product of over 999 isn't given as a value, since it is only rough, and the k-mesh's noise can make it far too low.", "A plasma frequency under 0.2 eV may be mostly the k-mesh's noise.", "In this method it has few carriers, whose number rests on a slight overlap of the bands, so these figures are only rough.", "The remaining notes are on the crystal's structure and ground state.", "Spin–orbit coupling takes the ground state's density of states at the Fermi level from 0.09 to 0.41 per eV per atom."]}, "run_times": {"this_property": ["r²SCAN single point with band energies, 11 runs (18 atoms, 384 k-points, spin-polarised): from 36 s (bands at 43 k-points) to 2.9 min (bands at 650 k-points) on 16 vCPUs (Intel Xeon), summing to 22 min.", "BoltzTraP2, band interpolation and Boltzmann transport, 5 runs (18 atoms, 12 bands): from 3 s (43 irreducible k-points) to 22 s (1,794 irreducible k-points) on 4 vCPUs (AMD EPYC), summing to 39 s.", "Together these used 5.9 vCPU-hours."]}}